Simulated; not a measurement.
{"series": "Pairs of an interstitial O with a defect on a site of Al in α-Al2O3, at the charge -2", "what_changes": "the partner", "about": "These values are gathered from the members' own records, and the series may have further members that aren't given here. A pair of members is compared in the methods that have both. The methods disagree on it if two put it in opposite orders, each by more than any stated margin, and it's otherwise too close to tell if one is within that margin. Signs are counted likewise. A percentage is null where the mean size is within the margin. Agreement between methods doesn't show that they're right.", "quantities": [{"quantity": "the relaxation volume with the Fermi level tied to the valence band's edge, in Å³", "methods_and_checks": ["Plane-wave PAW DFT, from supercells' stresses, with each method on its own lattice. Against measurements, and as a share of their mean size, HSE06 missed the volumes of 12 dopants in Si, Ge, GaAs and diamond by 20% on average, the pressure shifts of 16 levels in Si, Ge, GaAs and InP by 19%, and the traceless dipoles of 6 defects in Si and diamond by 26%, with every clear sign right. Most of those levels' shifts are largely the band's own. No other host was checked, and so no oxide or nitride."], "members": [{"member": "Ga on a site of Al", "HSE06": 13.9, "DD-r²SCAN": 13.5, "r²SCAN": 14.0}, {"member": "La on a site of Al", "HSE06": 28.7, "DD-r²SCAN": 28.6, "r²SCAN": 29.3}], "agreement": {"margin": 0.7, "all methods": {"on_each_member's_sign": {"agree": 2, "disagree": 0}, "on_each_pair's_order": {"agree": 1, "disagree": 0}}, "DD-r²SCAN against HSE06": {"on_each_member's_sign": {"agree": 2, "disagree": 0}, "on_each_pair's_order": {"agree": 1, "disagree": 0}, "mean_difference": -0.25, "mean_absolute_difference_as_percent_of_the_mean_size": 1.2, "mean_absolute_difference_in_changes_between_members_as_percent_of_their_mean_size": 2.0}, "r²SCAN against HSE06": {"on_each_member's_sign": {"agree": 2, "disagree": 0}, "on_each_pair's_order": {"agree": 1, "disagree": 0}, "mean_difference": 0.35, "mean_absolute_difference_as_percent_of_the_mean_size": 1.6, "mean_absolute_difference_in_changes_between_members_as_percent_of_their_mean_size": 3.4}}}]}